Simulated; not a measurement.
{"subject": "Segregation of Bi to the Σ17 (410)[001] symmetric tilt boundary of Cu (fcc)", "series": ["Guests at the Σ17 (410)[001] symmetric tilt boundary of Cu (fcc), in which the guest changes", "Bi at the grain boundaries of Cu (fcc), in which the boundary changes", "Bi at the Σ17 (410)[001] symmetric tilt boundary of fcc metals, in which the host changes"], "method": "Plane-wave PAW r²SCAN, at a cutoff of 450 eV, with no spin–orbit coupling, zero-point energy or entropy. The periodic cell has 162 sites and one guest for every 0.79 nm² of the boundary, 9.1 Å from its images. Its size is fixed, and its second boundary, whose atoms are held, is 12.0 Å away. The learned potential PET-MAD proposed forms at the boundary from 24 starts. r²SCAN relaxed 7 of those forms, mostly the likeliest to be lowest. The perfect crystal, in a cell of 108 sites, was searched likewise. The starts had the guest both on sites and in holes, and an atom that it replaces goes to the perfect crystal. A guest beside a vacancy wasn't tried, and a large one may lie lower there. Relaxations ran to 0.015 eV/Å, looser than the program's default, on 4 k-points with a Gaussian smearing of 0.25 eV. Each energy is a single point on 32 k-points, at a smearing of 0.15 eV, with a search for lower electronic states, extrapolated to no smearing. In those the program solves a few k-points and interpolates to the rest, which isn't its default, and the search's trials take a coarser mesh. The other cells' meshes are about as dense. The other methods are such single points on r²SCAN's lowest structures, scaled to their own volume of Cu: PBEsol (360 eV, lengths × 0.9964) and RPBE (360 eV, lengths × 1.0269). Neighbours are an element's atoms up to 1.25 times as far as its nearest. A segregation energy is a form's energy less that of the guest's lowest form in the perfect crystal, so a negative one means that the boundary binds it. Whether the guest would dissolve or precipitate isn't tested.", "known_errors": "In our tests on 14 cases in metals, twice the area moved the lowest segregation energy by 0.04 eV on average (6% of the mean size, and at most 0.20 eV), and the change in the work of separation by 0.05 eV on average (5% of the mean size, and at most 0.39 eV). Harder searches on other potentials found a form over 0.05 eV lower, in the bulk or at the boundary, in none of 40 random cases, and on the faces in 1 of 40.", "lab_check": "This sort missed its lab check, of segregation energies in metals. Differences between guests' enthalpies in one metal were off by 0.43 eV, or 139% of their measured size. The median of three of our higher-energy boundaries stood for a polycrystal. Ours is the lowest site's energy at 0 K, while a measurement is made hot, and averages over many sites.", "clean_boundary": {"method": "r²SCAN", "crystal": "fcc", "sigma": 17, "disorientation_deg": 28.07, "energy_J_m2": 0.984, "excess_volume_A": 0.25, "work_of_separation_J_m2": 2.79, "roomiest_hole_radius_A": 2.03, "roomiest_hole_radius_in_the_bulk_A": 1.79, "repeat_in_coincidence_cells": 1, "found_by": "A search of 1,750 trials on interatomic potentials, ranked by the learned PET-MAD, varied the grains' slide, the boundary's number of atoms and its repeat, at the crystal's composition. r²SCAN relaxed the lowest candidates, and this is the lowest of those that ended soundly, or the simplest that ties with it."}, "in_the_perfect_crystal": [{"form": "in place of Cu", "r²SCAN": {"site_without_the_guest": {"neighbours": "12 Cu at a mean 2.53 Å", "Voronoi_volume_A3": 11.4}, "guest_to_neighbours_A": {"Cu": [2.67, 2.67, 2.67, 2.67, 2.67, 2.67, 2.67, 2.67, 2.67, 2.67, 2.67, 2.67]}, "guest_Voronoi_volume_A3": 13.4, "largest_move_of_the_host_A": 0.14, "guest_Bader_charge_e": 0.14}}], "at_the_boundary": [{"form": "in place of Cu, on the plane (the roomiest site)", "such_places_per_nm2": 3.79, "r²SCAN": {"site_without_the_guest": {"neighbours": "14 Cu at a mean 2.78 Å", "Voronoi_volume_A3": 14.5}, "guest_to_neighbours_A": {"Cu": [2.73, 2.73, 2.74, 2.74, 2.75, 2.75, 2.97, 2.97, 3.0, 3.0, 3.0, 3.01, 3.01, 3.01]}, "guest_Voronoi_volume_A3": 16.3, "largest_move_of_the_host_A": 0.16, "guest_Bader_charge_e": 0.24, "segregation_energy_eV": -1.74}}, {"form": "on a site of Cu, whose atom it has pushed into a hole, on the plane", "such_places_per_nm2": 3.79, "r²SCAN": {"site_without_the_guest": {"neighbours": "14 Cu at a mean 2.78 Å", "Voronoi_volume_A3": 14.5}, "guest_to_neighbours_A": {"Cu": [2.73, 2.74, 2.75, 2.75, 2.75, 2.76, 2.98, 2.99, 3.0, 3.0, 3.04, 3.06, 3.07, 3.07]}, "guest_Voronoi_volume_A3": 16.5, "largest_move_of_the_host_but_for_the_pushed_atom_A": 1.1, "guest_Bader_charge_e": 0.24, "segregation_energy_eV": -1.12}}, {"form": "in place of Cu, on the plane", "such_places_per_nm2": 3.79, "r²SCAN": {"site_without_the_guest": {"neighbours": "12 Cu at a mean 2.58 Å", "Voronoi_volume_A3": 12.3}, "guest_off_that_site_A": 0.39, "guest_to_neighbours_A": {"Cu": [2.65, 2.65, 2.7, 2.7, 2.8, 2.8, 2.81, 2.81, 2.82, 2.82, 3.0, 3.01, 3.18, 3.18]}, "guest_Voronoi_volume_A3": 15.3, "largest_move_of_the_host_A": 0.4, "guest_Bader_charge_e": 0.14, "segregation_energy_eV": -1.08}}, {"form": "in place of Cu, 1.1 Å from the plane", "such_places_per_nm2": 7.59, "r²SCAN": {"site_without_the_guest": {"neighbours": "10 Cu at a mean 2.48 Å", "Voronoi_volume_A3": 11.9}, "guest_off_that_site_A": 0.34, "guest_to_neighbours_A": {"Cu": [2.47, 2.52, 2.65, 2.65, 2.66, 2.79, 2.79, 2.83, 2.84, 2.84]}, "guest_Voronoi_volume_A3": 15.3, "largest_move_of_the_host_A": 0.49, "guest_Bader_charge_e": 0.13, "segregation_energy_eV": -0.87}}, {"form": "on a site of Cu, whose atom it has pushed into a hole, on the plane", "such_places_per_nm2": 3.79, "r²SCAN": {"site_without_the_guest": {"neighbours": "14 Cu at a mean 2.78 Å", "Voronoi_volume_A3": 14.5}, "guest_off_that_site_A": 0.47, "guest_to_neighbours_A": {"Cu": [2.45, 2.56, 2.57, 2.73, 2.75, 2.94, 2.94, 2.97, 2.99, 3.06]}, "guest_Voronoi_volume_A3": 15.4, "largest_move_of_the_host_but_for_the_pushed_atom_A": 0.32, "guest_Bader_charge_e": 0.23, "segregation_energy_eV": -0.73}}, {"form": "in place of Cu, 2.2 Å from the plane", "such_places_per_nm2": 7.59, "r²SCAN": {"site_without_the_guest": {"neighbours": "12 Cu at a mean 2.58 Å", "Voronoi_volume_A3": 11.9}, "guest_to_neighbours_A": {"Cu": [2.5, 2.59, 2.59, 2.62, 2.71, 2.71, 2.79, 2.83, 2.83, 2.91, 3.05, 3.06]}, "guest_Voronoi_volume_A3": 14.8, "largest_move_of_the_host_A": 0.43, "guest_Bader_charge_e": 0.13, "segregation_energy_eV": -0.68}}, {"form": "in place of Cu, on the plane (the tightest site)", "such_places_per_nm2": 3.79, "r²SCAN": {"site_without_the_guest": {"neighbours": "10 Cu at a mean 2.42 Å", "Voronoi_volume_A3": 10.8}, "guest_to_neighbours_A": {"Cu": [2.53, 2.54, 2.58, 2.58, 2.59, 2.59, 2.61, 2.62, 2.72, 2.73]}, "guest_Voronoi_volume_A3": 13.5, "largest_move_of_the_host_A": 0.25, "guest_Bader_charge_e": 0.08, "segregation_energy_eV": 0.19}}], "lowest_form": {"segregation_energy_eV": {"r²SCAN": -1.74, "PBEsol": -1.79, "RPBE": -1.52}, "agreement": "The methods agree on the sign. In r²SCAN, PBEsol and RPBE the boundary binds the guest. They span 0.27 eV, or 15% of the largest."}, "cohesion": {"method": "The cell is parted at the weakest cut that was found for the clean boundary (others may be as weak) by 13 Å of vacuum, with a dipole correction, and relaxed. The change in the work of separation is the guest's energy on the faces less that in its lowest form at the boundary (Rice and Wang's measure), so a positive one strengthens it and a negative one embrittles it. This is ideal brittle parting, with no plasticity, and it matters only as far as the guest gathers there. r²SCAN relaxed 3 of the potential's forms on the faces.", "lab_check": "This sort passed its lab check, of the sign of a guest's effect on cohesion in metals. Most of those measurements are loose, and the size of the change is unchecked.", "with_the_guest_in_its_lowest_form_on_or_just_under_either_face": {"form": "added, 1.0 Å beyond the outermost plane of a face", "r²SCAN": {"guest_to_neighbours_A": {"Cu": [2.71, 2.72, 2.73, 2.78, 2.78, 2.86]}, "largest_move_of_the_host_A": 0.1, "guest_Bader_charge_e": 0.03, "change_in_work_function_eV": -0.01, "segregation_energy_eV": -3.3}, "change_in_work_of_separation_eV_per_guest": {"r²SCAN": -1.56, "PBEsol": -1.32, "RPBE": -1.13}, "at_this_coverage": {"r²SCAN": {"J_m2": -0.32, "percent_of_the_clean_work": -11.3}}, "agreement": "The methods agree on the sign. In r²SCAN, PBEsol and RPBE it lowers the work of separation of the boundary. They span 0.43 eV, or 28% of the largest."}, "with_the_guest_left_where_that_cut_finds_it": {"form": "in place of Cu, in the outermost plane of a face", "r²SCAN": {"site_without_the_guest": {"neighbours": "8 Cu at a mean 2.50 Å"}, "guest_off_that_site_A": 0.89, "guest_to_neighbours_A": {"Cu": [2.7, 2.7, 2.71, 2.72, 3.12, 3.12, 3.13, 3.14]}, "largest_move_of_the_host_A": 0.1, "guest_Bader_charge_e": 0.12, "change_in_work_function_eV": -0.11, "segregation_energy_eV": -2.82}, "change_in_work_of_separation_eV_per_guest": {"r²SCAN": -1.09, "PBEsol": -0.91, "RPBE": -0.74}, "at_this_coverage": {"r²SCAN": {"J_m2": -0.22, "percent_of_the_clean_work": -7.9}}, "agreement": "The methods agree on the sign. In r²SCAN, PBEsol and RPBE it lowers the work of this parting, which isn't the easiest. They span 0.35 eV, or 32% of the largest."}}, "structure": {"about": "The lowest form at the boundary, relaxed in r²SCAN, in Å, from the guest outwards. The boundary is normal to z.", "cell": [[5.363, -7.371, 0.0], [5.363, 7.371, 0.0], [0.0, 0.0, 23.923]], "atoms": "Bi 0.00 0.00 0.00; Cu 1.90 -1.96 -0.01; Cu -1.90 -1.96 -0.01; Cu 1.91 1.55 1.19; Cu -1.93 1.55 1.19; Cu -1.92 1.55 -1.21; Cu 1.93 1.55 -1.20; Cu 0.00 -2.26 1.93; Cu 0.00 -2.25 -1.94; Cu 1.85 -0.62 2.28; Cu -0.01 1.12 2.79; Cu -1.85 -0.62 2.28; Cu 1.85 -0.61 -2.29; Cu -1.86 -0.62 -2.29; Cu 0.00 1.12 -2.80; Cu 0.00 3.28 1.55; Cu 0.00 3.28 -1.56; Cu 0.00 -3.66 -0.01; Cu 3.69 -0.06 0.05; Cu -3.69 -0.06 -0.04; Cu -1.78 3.64 -0.01; Cu 1.78 3.64 -0.01; Cu 0.00 -1.01 4.06; Cu 0.00 -1.01 -4.07; Cu 3.60 -2.25 1.87; Cu -3.60 -2.25 1.87; Cu 3.60 -2.25 -1.88; Cu -3.61 -2.25 -1.88; Cu 1.77 -4.03 1.55; Cu -1.78 -4.04 1.55; Cu -1.78 -4.03 -1.57; Cu 1.77 -4.04 -1.56; Cu 1.79 2.91 3.24; Cu 3.62 1.11 2.79; Cu -1.80 2.91 3.24; Cu -3.62 1.11 2.80; Cu 1.79 2.91 -3.25; Cu -1.80 2.91 -3.25; Cu -3.63 1.11 -2.80; Cu 3.62 1.12 -2.82; Cu 1.80 0.71 4.46; Cu -1.80 0.71 4.47; Cu -1.81 0.71 -4.47; Cu 1.80 0.71 -4.48; Cu 1.80 -2.72 3.65; Cu -1.80 -2.72 3.65; Cu 1.80 -2.72 -3.66; Cu -1.80 -2.71 -3.66; Cu 0.00 5.41 -0.01; Cu 0.00 2.46 4.93; Cu 0.00 -4.45 3.24; Cu -0.01 2.46 -4.93; Cu 3.60 -1.02 4.05; Cu 0.00 -4.45 -3.26; Cu -3.60 -1.02 4.05; Cu 3.60 -1.02 -4.07; Cu -3.61 -1.02 -4.06; Cu 0.00 4.64 3.63; Cu -0.01 4.64 -3.64; Cu -0.02 -5.81 -1.17; Cu 0.01 -5.81 1.16; Cu -0.01 0.29 6.20; Cu -0.01 0.29 -6.21; Cu 1.79 -1.43 5.80; Cu 0.00 -3.16 5.38; Cu -1.80 -1.43 5.80; Cu 1.79 -1.43 -5.81; Cu -0.01 -3.15 -5.39; Cu -1.80 -1.43 -5.81; Cu 1.78 4.21 5.38; Cu -1.79 4.20 5.38; Cu 1.78 4.21 -5.39; Cu -1.79 4.20 -5.39; Cu 0.00 6.77 2.19; Cu -0.01 6.77 -2.20; Cu 1.78 2.02 6.63; Cu -1.79 2.01 6.63; Cu 1.78 2.02 -6.64; Cu -1.80 2.01 -6.64; Cu 3.57 0.29 6.21; Cu -3.58 0.29 6.21; Cu 3.57 0.29 -6.22; Cu -3.58 0.29 -6.22; Cu -1.79 -4.91 4.93; Cu 1.78 -4.90 4.94; Cu 1.78 -4.91 -4.94; Cu -1.79 -4.90 -4.95; Cu -0.01 -1.85 7.54; Cu -0.01 -1.85 -7.55; Cu -0.01 3.76 7.09; Cu -0.01 3.76 -7.10; Cu 0.00 -6.67 4.49; Cu 0.00 -6.67 -4.50; Cu 1.78 -0.13 7.95; Cu 1.78 -3.60 7.09; Cu -1.80 -3.60 7.09; Cu -1.80 -0.13 7.95; Cu 1.78 -0.13 -7.96; Cu 1.78 -3.60 -7.10; Cu -1.80 -0.13 -7.96; Cu -1.80 -3.60 -7.10; Cu -0.01 5.93 5.81; Cu -0.01 5.93 -5.82; Cu -0.01 1.56 8.36; Cu -0.01 1.56 -8.37; Cu -0.01 -5.35 6.63; Cu -0.01 -5.35 -6.65; Cu 3.57 -1.85 7.54; Cu -3.58 -1.85 7.54; Cu 3.57 -1.85 -7.55; Cu -3.59 -1.85 -7.55; Cu 3.57 1.57 8.36; Cu -3.59 1.57 8.36; Cu 3.57 1.57 -8.37; Cu -3.59 1.57 -8.37; Cu 1.78 3.31 8.76; Cu -1.80 3.31 8.76; Cu 1.78 3.31 -8.77; Cu -1.80 3.31 -8.77; Cu -0.01 -4.06 8.77; Cu -0.01 -4.06 -8.77; Cu 1.78 -2.24 9.24; Cu -1.80 -2.24 9.24; Cu 1.78 -2.24 -9.24; Cu -1.80 -2.24 -9.25; Cu -0.01 -0.54 9.78; Cu -0.01 -0.54 -9.78; Cu 1.78 1.08 10.11; Cu -1.80 1.08 10.11; Cu 1.78 1.08 -10.11; Cu -1.80 1.08 -10.11; Cu 3.56 -0.54 9.77; Cu -3.59 -0.54 9.77; Cu 3.56 -0.54 -9.78; Cu -3.59 -0.54 -9.78; Cu -0.01 5.13 9.24; Cu -0.01 5.13 -9.25; Cu -0.01 7.24 7.95; Cu -0.01 7.24 -7.96; Cu -0.01 2.92 10.43; Cu -0.01 2.92 -10.44; Cu -0.01 -2.67 10.80; Cu -0.01 -2.67 -10.81; Cu 1.78 -4.46 10.43; Cu -1.80 -4.46 10.43; Cu 1.78 -4.46 -10.44; Cu -1.80 -4.46 -10.44; Cu -0.01 -6.30 10.11; Cu -0.01 -6.30 -10.11; Cu 1.78 4.70 10.80; Cu -1.80 4.70 10.80; Cu 1.78 4.70 -10.81; Cu -1.80 4.70 -10.81; Cu -0.01 0.75 11.96; Cu 1.78 -1.10 11.96; Cu -1.80 -1.10 11.96; Cu 1.78 2.56 11.96; Cu -1.80 2.56 11.96; Cu 3.56 0.75 11.96; Cu -3.59 0.75 11.96; Cu -0.01 -4.81 11.96; Cu -0.01 6.27 11.96"}, "run_times": ["relaxations with the learned potential PET-MAD, which propose the guest's sites, 3 runs (108 to 162 atoms): 131 to 378 s each on 16 vCPUs (AMD EPYC, Intel Xeon).", "r²SCAN relaxation, 15 runs (108 to 163 atoms): 86 to 503 s each on 8 vCPUs (AMD EPYC, AMD EPYC 9755, Intel Xeon).", "r²SCAN single point, with a search for lower electronic states, in the DFT code, 9 runs (108 to 163 atoms): 354 to 2,447 s each on 16 vCPUs (AMD EPYC, AMD EPYC 9755, Intel Xeon).", "PBEsol stresses of the perfect crystal, for its lattice, in the DFT code (1 atoms): 4 s on 16 vCPUs (AMD EPYC).", "PBEsol single point, with a search for lower electronic states, in the DFT code, 2 runs (108 atoms): 314 to 319 s each on 8 vCPUs (AMD EPYC).", "RPBE stresses of the perfect crystal, for its lattice, in the DFT code (1 atoms): 5 s on 16 vCPUs (AMD EPYC).", "RPBE single point, with a search for lower electronic states, in the DFT code, 2 runs (108 atoms): 337 to 466 s each on 8 vCPUs (AMD EPYC).", "r²SCAN single point, with a search for lower electronic states, in the DFT code, 2 runs (162 atoms): 61 to 83 s each on one H200.", "PBEsol single point, with a search for lower electronic states, in the DFT code, 3 runs (162 to 163 atoms): 26 to 35 s each on one H100.", "PBEsol single point, with a search for lower electronic states, in the DFT code (162 atoms): 546 s on 16 vCPUs (AMD EPYC).", "RPBE single point, with a search for lower electronic states, in the DFT code, 3 runs (162 to 163 atoms): 27 to 34 s each on one H100.", "RPBE single point, with a search for lower electronic states, in the DFT code (162 atoms): 647 s on 16 vCPUs (Intel Xeon).", "r²SCAN relaxation (162 atoms): 13 s on one H200.", "r²SCAN relaxation, 4 runs (162 to 163 atoms): 11 to 14 s each on one H100.", "r²SCAN single point, with a search for lower electronic states, in the DFT code, 3 runs (162 to 163 atoms): 75 to 78 s each on one H100.", "PBEsol single point, with a search for lower electronic states, in the DFT code (162 atoms): 30 s on one H200.", "RPBE single point, with a search for lower electronic states, in the DFT code (162 atoms): 32 s on one H200."]}